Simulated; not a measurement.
{"formula": "Ba4Rh3ZrO12", "space_group": "R-3m", "property": "Bader charges", "method": {"name": "r²SCAN, with Bader's analysis of the density", "program": "our DFT code", "known_error": "In our tests on over 100 crystals, our DFT code's and VASP's mean charges of an element differed by 0.01 e in the median, and by about 0.3 e at most, in perchlorates, where our DFT code's match a calculation with all the electrons."}, "notes": ["Sites are numbered by element in the order of the structure's list, and are given only where an element's atoms differ by 0.05 e or more.", "A Bader charge is not an oxidation state: in a salt it's usually smaller, and in an alloy it also counts how the atoms share the space.", "Our own script averages the atoms' charges, and gives any maximum of the density on a bond between two like atoms of a non-metal or metalloid to those atoms.", "Electrons between the atoms, as in an electride, count as an atom's unless the density has a maximum there.", "The remaining notes are on the crystal's structure and ground state.", "Without a U, r²SCAN can turn an insulating oxide or halide with moments into a metal.", "r²SCAN can give a metal moments that are too large, or that the real one lacks, and can choose the wrong order."], "caution": "The crystal's structure or ground state is in some doubt; see the notes after the results.", "values": {"mean_charges_e": {"Ba": 1.62, "Rh": 1.54, "Zr": 2.6, "O": -1.14}, "charges_of_unlike_sites_e": {"Rh1": 1.48, "Rh2": 1.58, "O1": -1.06, "O2": -1.22}, "mean_basin_volumes_Å3": {"Ba": 22.1, "Rh": 10.4, "Zr": 9.8, "O": 12.5}}, "structure": {"cell": {"a": 5.806, "c": 28.685}, "sites": [["Ba", "6c", 0, 0, 0.2134], ["Ba", "6c", 0, 0, 0.3711], ["Rh", "3a", 0, 0, 0], ["Rh", "6c", 0, 0, 0.0869], ["Zr", "3b", 0, 0, 0.5], ["O", "18h", 0.1569, 0.8431, 0.9569], ["O", "18h", 0.1635, 0.8365, 0.1255]], "relaxed_in": "r²SCAN", "starting_structure": "a guess, made by putting other elements into another crystal's structure, and relaxing or resizing it with learned potentials"}, "ground_state": {"method": "r²SCAN", "program": "our DFT code", "energy_above_hull_meV_per_atom": 0, "magnetic_order": "antiferromagnetic"}, "notes_on_the_results": {"notes": ["The remaining notes are on the crystal's structure and ground state.", "The ground state's Fermi level lies about 0.4 eV below a gap of about 1.8 eV, with 6 holes between them for every 40 atoms.", "The ground state leaves out spin–orbit coupling, which is strong on Rh, and can change or remove the moments, and with them the order and any gap."]}, "run_times": {"this_property": ["Our DFT code, r²SCAN single point with Bader charges (40 atoms, 196 k-points, spin-polarised): 91 s on 16 vCPUs (AMD EPYC)."]}}